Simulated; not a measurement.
{"formula": "P2Se2O9", "space_group": "Cc", "property": "dielectric response", "method": {"name": "r²SCAN perturbation theory, at 0 K", "program": "dft", "known_error": "In our tests against measurements, in r²SCAN, electronic permittivities of main-group and closed-shell compounds were typically 4% too high (65 crystals), and static ones from 20 to 40 were 16% off (20, mostly measured at room temperature)."}, "notes": ["The indices and the reflectance, at normal incidence, hold well below the gap and above the vibrations, and the polarisability is by Clausius and Mossotti's relation. A single permittivity is a mean over directions, and the single index and the reflectance follow from the mean electronic permittivity. The principal indices are listed lowest first, and the birefringence is their spread.", "Tensors have x along a and y in the plane of a and b, and a Born tensor is that of the atom at its site's listed position, with a row for each direction of the field. An element's sites are numbered in the structure's order.", "The listed frequencies are harmonic, at Γ and transverse, with each degenerate set given once. Stability away from Γ wasn't calculated.", "The static permittivity is for a cell that keeps its shape, so it leaves out any part from a piezoelectric strain.", "The remaining notes are on the crystal's structure and ground state.", "The gap in r²SCAN is typically 20 to 30% too narrow, by our tests."], "structure": {"cell": {"a": 5.175, "b": 13.237, "c": 9.312, "beta": 103.19}, "sites": [["P", "4a", 0, 0.0973, 0], ["P", "4a", 0.066, 0.1876, 0.5842], ["Se", "4a", 0.0278, 0.4627, 0.0449], ["Se", "4a", 0.2495, 0.1985, 0.2936], ["O", "4a", 0.01, 0.204, 0.9454], ["O", "4a", 0.0151, 0.1863, 0.4085], ["O", "4a", 0.0384, 0.2922, 0.6418], ["O", "4a", 0.0669, 0.0952, 0.1736], ["O", "4a", 0.1979, 0.027, 0.947], ["O", "4a", 0.2181, 0.4466, 0.4419], ["O", "4a", 0.3513, 0.1473, 0.6399], ["O", "4a", 0.3644, 0.3861, 0.1244], ["O", "4a", 0.4888, 0.1071, 0.3776]], "relaxed_in": "r²SCAN", "starting_structure": "a guess, made by putting other elements into another crystal's structure, and relaxing or resizing it with learned potentials"}, "values": {"static_permittivity": 31.2, "electronic_permittivity": 3.97, "ionic_permittivity": 27.3, "refractive_index": 1.99, "principal_refractive_indices": [1.916, 1.982, 2.076], "birefringence": 0.161, "reflectance_below_the_gap": 0.11, "electronic_polarisability_Å3_per_formula_unit": 18.4, "static_permittivity_tensor": [[56.0, 0, -5.7], [0, 20.3, 0], [-5.7, 0, 17.4]], "electronic_permittivity_tensor": [[4.3, 0, -0.08], [0, 3.93, 0], [-0.08, 0, 3.68]], "born_charges_e": [{"site": "P1", "mean": 4.75, "tensor": [[5.0, -1.06, 0.77], [0.62, 5.0, 2.05], [-0.3, -1.21, 4.25]]}, {"site": "P2", "mean": 4.18, "tensor": [[5.09, -0.6, -1.65], [-0.33, 3.74, -0.7], [-0.22, 1.36, 3.7]]}, {"site": "Se1", "mean": 5.04, "tensor": [[6.72, 0.48, 0.49], [-0.25, 5.24, -1.02], [-0.04, -0.39, 3.15]]}, {"site": "Se2", "mean": 4.96, "tensor": [[4.46, 0.9, -0.64], [0.99, 4.5, 0.59], [-0.24, 0.65, 5.92]]}, {"site": "O1", "mean": -2.22, "tensor": [[-1.36, 0.61, -0.56], [0.23, -3.24, 0.9], [-0.37, 1.61, -2.05]]}, {"site": "O2", "mean": -1.98, "tensor": [[-2.08, -0.09, 2.02], [-0.05, -0.84, 0.37], [1.1, 0.17, -3.04]]}, {"site": "O3", "mean": -2.07, "tensor": [[-2.31, 0.85, 1.05], [0.57, -2.09, -0.43], [1.01, -1.17, -1.82]]}, {"site": "O4", "mean": -2.16, "tensor": [[-1.1, -0.46, -0.87], [-0.48, -1.97, -1.5], [-0.52, -1.11, -3.42]]}, {"site": "O5", "mean": -2.2, "tensor": [[-3.25, 1.74, -0.42], [1.71, -2.24, -0.09], [-0.08, 0.11, -1.11]]}, {"site": "O6", "mean": -2.29, "tensor": [[-3.41, 1.4, 0.18], [1.88, -2.18, -0.06], [0.09, -0.19, -1.27]]}, {"site": "O7", "mean": -2.1, "tensor": [[-3.11, 1.39, 0.07], [1.08, -2.03, -0.11], [0.24, -0.58, -1.17]]}, {"site": "O8", "mean": -2.29, "tensor": [[-3.56, 1.82, 0.21], [1.27, -2.13, -0.03], [-0.31, 0.4, -1.18]]}, {"site": "O9", "mean": -1.62, "tensor": [[-1.11, 0.6, -0.65], [0.36, -1.77, 1.05], [-0.37, 1.07, -1.97]]}], "infrared_active_frequencies_cm-1": [57, 62, 77, 88, 106, 107, 128, 133, 138, 161, 167, 171, 177, 188, 194, 199, 210, 210, 212, 217, 223, 225, 234, 244, 248, 269, 277, 284, 301, 313, 338, 339, 348, 360, 361, 372, 382, 412, 416, 423, 429, 455, 462, 474, 476, 512, 516, 534, 535, 556, 563, 564, 578, 604, 609, 609, 621, 673, 685, 824, 870, 902, 921, 925, 929, 931, 942, 977, 978, 999, 1002, 1083, 1114, 1128, 1150], "permittivity_that_each_adds": [0.0, 3.3, 4.5, 0.03, 0.0, 3.92, 0.03, 1.34, 0.23, 0.21, 0.0, 1.51, 3.76, 0.03, 1.51, 0.79, 0.46, 0.65, 0.6, 0.17, 0.03, 0.73, 0.04, 0.43, 0.05, 0.37, 0.01, 0.1, 0.01, 0.35, 0.03, 0.01, 0.01, 0.02, 0.01, 0.03, 0.01, 0.08, 0.0, 0.05, 0.0, 0.12, 0.01, 0.07, 0.02, 0.03, 0.02, 0.0, 0.0, 0.07, 0.01, 0.0, 0.0, 0.0, 0.05, 0.09, 0.06, 0.07, 0.06, 0.32, 0.01, 0.05, 0.01, 0.33, 0.24, 0.06, 0.0, 0.0, 0.02, 0.01, 0.0, 0.05, 0.01, 0.01, 0.07], "other_optical_frequencies_cm-1": [], "highest_polar_longitudinal_frequency_cm-1": 1210}, "ground_state": {"method": "r²SCAN", "program": "dft", "energy_above_hull_meV_per_atom": 36, "magnetic_order": "none"}, "notes_on_the_results": {"notes": ["Of the 27.3 that the ions add to the mean permittivity, 4.50 comes from the vibration at 77 cm⁻¹ (kinetic energy 58% Se and 40% O), 3.92 from that at 107 cm⁻¹ (63% Se and 33% O) and 3.76 from that at 177 cm⁻¹ (57% O, 26% Se and 16% P). The lowest vibration that adds 0.1 or more is at 62 cm⁻¹ (50% O, 37% Se and 13% P), and adds 3.30. The polar vibrations' mean frequency, weighted by what each adds and taken over inverse squares, is 108 cm⁻¹.", "The lowest optical vibration's kinetic energy is 62% Se, 25% O and 12% P, and the highest one's 60% O and 40% P."]}, "run_times": {"this_property": ["r²SCAN DFPT Γ-point phonons, permittivity and Born charges with their ground state (26 atoms, 45 k-points, further k-points of its own for the field's response): 67 s on 16 vCPUs (AMD EPYC)."]}}